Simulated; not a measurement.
{"film": "amorphous Ga–Zn oxide (Ga:Zn = 5:1)", "defect": "an added N₂ molecule", "series": "N₂ molecules in amorphous Ga–Zn oxide (Ga:Zn = 5:1), from site to site", "method": "Plane-wave PAW DFT in our DFT code, at the one k-point (¼, ¼, ¼) and at the film's own fixed lattice. r²SCAN found the structures, with the middle of a smooth cutoff at 330 eV in the searches and then at 540 eV. HSE06, DD-PBE0 and HISS are single points at those structures, at 510 eV. DD-PBE0 has 1/ε∞ = 0.309 of exact exchange, by the film's calculated ε∞, and HISS is a double range-separated hybrid. An even number of electrons was relaxed without spin, and then tested for a lower magnetic state in r²SCAN, but not in the hybrids. \"HSE06, relaxed\" is no single point, but has each structure converged again in HSE06. At each charge DFT relaxed starting structures about the site. Where a first round of those gave a form of the wanted sort, with an even number of electrons, a learned potential proposed more. The lowest form of that sort was taken, which needn't be the lowest in the cell. Where hops were searched, it then settled, step by step, into any lower minimum that it reaches with its charge kept, either over less than 0.2 eV or, if that minimum is no hop away, by a way no higher than its lowest hop. The film wasn't annealed about it. Only whole, neutral N₂ was searched. The first starts lay within about 3.5 Å of the chosen O, and were followed wherever they relaxed to. No dispersion correction was added, which would lower a molecule's energy in the film. Its turning and rattling are treated as harmonic vibrations, which is crude in a wide void. A formation energy counts from the free molecule at rest. The edges are from a 2×2×2 mesh through Γ. Electrons that spread over more than a quarter of the atoms are the band's, and give no value. Atoms' charges and spins, lengths and harmonic wavenumbers are r²SCAN's, the last with all but the defect's own atoms held. A free energy adds the ideal gases, those atoms' modes and an O₂'s spin states, less the chosen O's three modes for each O of the film that those atoms include or replace, and no other change in the film's vibrations or edges. To see whether the glass itself had relaxed, each of r²SCAN's forms was undone and relaxed, which can miss a gain. A form one hop away wasn't, and may include one. It's the end of a hop that was recorded, and others may end lower. In, Ga and Zn count as bonded to O, F or N within 2.65, 2.35 and 2.5 Å, and to Cl within 0.35 more. Two anions are bonded within 2.1 Å, or 2.3 with Cl. A metal's count of O leaves out an added O₂. Its bond to O is broken or made if it passes that length by 0.15 Å on both sides. Coordinates are in Å from the middle of the defect's anions, or from the O that has most of a lone hole, as are a form's distances to the chosen site and to other forms. The film's change leaves out any atom that is added or taken out, with its bonds.", "film's_making": "The film is modelled by 8 cubic, periodic and stoichiometric cells of 174 atoms, with no surface and no hydrogen of their own. A learned potential cooled each from a melt, at 10 K/ps from 1,900 to 700 K, at no pressure. r²SCAN relaxed the cells to zero pressure, though a cube keeps a shear stress of about 1 GPa, and aged them: it put a vacancy (neutral, and +2) or a proton at each O, or a hydride beside each metal atom, relaxed, undid that and relaxed again, and kept any form that was over 0.04 eV lower with no O–O or metal–metal bond. A wider search can still find lower ones. A sputtered or ALD film isn't made so, and its structure may differ.", "known_errors": "At 30 sites of ten such defects in three compositions, r²SCAN's search was repeated with up to twice the starts and other random shakes. Of their 55 forms, 51 kept their energy within 0.05 eV. The other four differed by 0.3 to 0.5 eV (20 to 35% of r²SCAN's mean gap), two each way, so a search can miss a lower form. In cells four times as large, relaxed again in r²SCAN at the lower cutoff and with no new search, 55 formation energies moved by 0.13 eV, and 39 levels by 0.12 (root mean squares; both about 9% of that gap). Those of charged added O, of two holes and of two trapped electrons moved by up to 0.5. At the same structures, 16 r²SCAN levels differed in VASP by 0.04 eV, and 47 formation energies by 0.08 (root mean squares; 3 and 6% of that gap).", "lab_check": "No energy or level of this defect in an amorphous film was compared with a measurement, so those and their trends with composition are unchecked.", "cell": {"atoms": "Ga60 Zn12 O102", "side_Å": 12.89, "film's_density_g/cm³": 5.2}, "site": "cell 2, site 107, an O that was chosen beside its cell's widest void", "cell's_gap_eV": {"r²SCAN": 2.14, "HSE06": 3.33, "DD-PBE0": 4.63, "HISS": 4.25, "HSE06, relaxed": 3.37}, "charges": [{"charge": "0", "starting_structures": "27", "it_is": "an N₂ molecule", "bonds": ["N–N at 1.092 Å"], "its_anions": [{"atom": "N", "its_metals_(and_how_many_O_each_has)": "none", "Bader_charge_e": 0.03}, {"atom": "N", "its_metals_(and_how_many_O_each_has)": "Ga at 2.27 Å (4 O)", "Bader_charge_e": -0.09}], "from_the_chosen_site_Å": 2.63, "film's_change": {"furthest_move": "O by 0.74 Å", "move_over_0.5_Å": "1 O", "bonds_broken": "1 Ga–O", "bonds_made": "1 Ga–O"}, "its_own_atoms'_wavenumbers_cm⁻¹": [2405, 329, 269, 224, 170, 142], "formation_energy_eV": {"r²SCAN": 0.88, "HSE06": 1.24, "DD-PBE0": 1.17, "HISS": 1.07, "HSE06, relaxed": 1.24}, "to_add_for_a_free_energy_eV": {"against": "1 bar of N₂", "100 °C": 0.63}}], "note_on_the_runs": "A run of rough relaxations has up to four, with the time of all and the steps of the longest.", "run_times": ["rough r²SCAN relaxations of a search, in our DFT code, 9 runs (174 to 176 atoms): 63 to 1,221 s each on 4 vCPUs (AMD EPYC).", "relaxations with a learned potential, and not DFT (176 atoms): 7 s on one shared H100.", "r²SCAN relaxation and single point, in our DFT code, 3 runs (174 to 176 atoms): 304 to 395 s each on 8 vCPUs (AMD EPYC, Intel Xeon).", "single points in HSE06, DD-PBE0, HISS, with the search for lower states, in our DFT code (176 atoms): 38 s on one H100.", "HSE06 relaxation and single point, in our DFT code (176 atoms): 22 s on one H100.", "r²SCAN force constants by finite differences, in our DFT code, 2 runs (174 to 176 atoms): 356 to 566 s each on 8 vCPUs (AMD EPYC, Intel Xeon).", "the molecule N₂ in each method, with its modes, in our DFT code (2 atoms): 217 s on 8 vCPUs (AMD EPYC).", "single points in HSE06, DD-PBE0, HISS, with the search for lower states, in our DFT code (174 atoms): 733 s on 16 vCPUs (AMD EPYC).", "HSE06 relaxation and single point, in our DFT code (174 atoms): 529 s on 16 vCPUs (Intel Xeon).", "single points in r²SCAN, HSE06, DD-PBE0, HISS, with the search for lower states, in our DFT code (174 atoms): 7,914 s on 32 vCPUs (Intel Xeon).", "single points in HSE06, with the search for lower states, in our DFT code (174 atoms): 40 s on one H100."]}